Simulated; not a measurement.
{"series": "Pairs of C on a site of N with a defect on a site of Al in wurtzite AlN, at the charge -3", "what_changes": "the partner", "about": "These values are gathered from the members' own records, and the series may have further members that aren't given here. A pair of members is compared in the methods that have both. The methods disagree on it if two put it in opposite orders, each by more than any stated margin, and it's otherwise too close to tell if one is within that margin. Signs are counted likewise. A percentage is null where the mean size is within the margin. Agreement between methods doesn't show that they're right.", "quantities": [{"quantity": "the relaxation volume with the Fermi level tied to the valence band's edge, in Å³", "methods_and_checks": ["Plane-wave PAW DFT, from supercells' stresses, with each method on its own lattice. Against measurements, and as a share of their mean size, HSE06 missed the volumes of 12 dopants in Si, Ge, GaAs and diamond by 20% on average, the pressure shifts of 16 levels in Si, Ge, GaAs and InP by 19%, and the traceless dipoles of 6 defects in Si and diamond by 26%, with every clear sign right. Most of those levels' shifts are largely the band's own. No other host was checked, and so no oxide or nitride."], "members": [{"member": "Li on a site of Al", "note": "In the search this pair lay above its separated parts at every Fermi level, so it isn't bound, and would last only while they can't move.", "HSE06": 9.9, "DD-r²SCAN": 9.9, "r²SCAN": 9.6}, {"member": "a vacancy of Al", "note": "In the search this pair lay above its separated parts at every Fermi level, so it isn't bound, and would last only while they can't move.", "HSE06": 9.7, "DD-r²SCAN": 9.6, "r²SCAN": 9.2}], "agreement": {"margin": 0.7, "all methods": {"on_each_member's_sign": {"agree": 2, "disagree": 0}, "on_each_pair's_order": {"agree": 0, "disagree": 0, "too_close_to_tell": 1}}, "DD-r²SCAN against HSE06": {"on_each_member's_sign": {"agree": 2, "disagree": 0}, "on_each_pair's_order": {"agree": 0, "disagree": 0, "too_close_to_tell": 1}, "mean_difference": -0.05, "mean_absolute_difference_as_percent_of_the_mean_size": 0.5, "mean_absolute_difference_in_changes_between_members_as_percent_of_their_mean_size": null}, "r²SCAN against HSE06": {"on_each_member's_sign": {"agree": 2, "disagree": 0}, "on_each_pair's_order": {"agree": 0, "disagree": 0, "too_close_to_tell": 1}, "mean_difference": -0.4, "mean_absolute_difference_as_percent_of_the_mean_size": 4.1, "mean_absolute_difference_in_changes_between_members_as_percent_of_their_mean_size": null}}}]}